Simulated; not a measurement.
{"film": "amorphous Ga–Zn oxide (Ga:Zn = 1:5)", "defect": "one H in an oxygen vacancy", "series": "Single H atoms in oxygen vacancies in amorphous Ga–Zn oxide (Ga:Zn = 1:5), from site to site", "method": "Plane-wave PAW DFT in our DFT code, at the one k-point (¼, ¼, ¼) and at the film's own fixed lattice. r²SCAN found the structures, with the middle of a smooth cutoff at 330 eV in the searches and then at 540 eV. HSE06, DD-PBE0 and HISS are single points at those structures, at 510 eV. DD-PBE0 has 1/ε∞ = 0.288 of exact exchange, by the film's calculated ε∞, and HISS is a double range-separated hybrid. An even number of electrons was relaxed without spin, and then tested for a lower magnetic state in r²SCAN, but in the hybrids only at saddles with a narrow gap. \"HSE06, relaxed\" is no single point, but has each structure converged again in HSE06. At each charge DFT relaxed starting structures about the site, and for a full shell that stayed there a learned potential proposed more. The lowest form at the site was taken, which needn't be the lowest in the cell. Where hops were searched, it then settled, step by step, into any lower minimum that it reaches with its electrons kept, either over less than 0.2 eV or, if that minimum is no hop away, by a way no higher than its lowest hop. Values are for the settled form unless they say otherwise. Only forms with the H on metal were searched, and a hydroxyl beside trapped electrons may lie lower. Further electrons count as the defect's if a metal within 4.2 Å of the H has a good share of them, so their trap may be a new bond beside it. Some starts at −1 moved metals or an O by 1 to 3 Å to make room for one, and how fast such a form arises is unknown. The learned potential followed up only the first round of those starts, and only where that gave a new or lower form. A hop moves an O or H by over 1.5 Å to another site, or changes what an H is bonded to. It keeps any trapped electrons at every minimum and saddle on its way, and in r²SCAN has a barrier back of at least 0.15 eV. Its barrier is r²SCAN's highest saddle over the start, with no zero-point energy or correction for images. Where it has several, those within 0.1 eV of that one were tested too, and some lower ones, as where its prefactor is large. Its rate adds the waiting time over any of them that lengthens the wait by a quarter or more in some method. An untested one may still be the slowest. A rate is along that one way, and counts no time in any minimum but the start. A hop's end may fall further. A single hop may be undone, so these aren't the activation energies of diffusion. Climbing-image nudged elastic bands (NEBs) ran towards the likeliest neighbouring minima. A saddle was sought at each hump, and any that converged was relaxed down both sides, until saddles, or NEBs with no hump, joined the two ends, or a few rounds had run. The lowest hops found are given, with each sort of end in turn. Rates are from harmonic transition-state theory with quantum modes and no thermal expansion, times Skodje and Truhlar's tunnelling factor for a parabolic barrier. A prefactor is one saddle's rate divided by exp(−barrier/kT), so it includes the zero-point energy, which the barrier leaves out. Every method's rate has r²SCAN's prefactor, in which any other mode within 15 cm⁻¹ of zero counts as 15. The modes are the whole cell's, at the lower cutoff. Structures and charges are r²SCAN's. In, Ga and Zn count as bonded to O within 2.65, 2.35 and 2.5 Å, and to H within 2.45, 2.2 and 2.25. A bond to O is broken or made if it passes that by 0.15 Å on both sides. Coordinates are in Å from the O, the vacant site, the H or the middle of two H.", "film's_making": "The film is modelled by 7 cubic, periodic and stoichiometric cells of 150 atoms, with no surface and no hydrogen of their own. A learned potential cooled each from a melt, at 30 K/ps from 1,900 to 700 K, at no pressure. Most compositions were cooled more slowly, but those like this one then tend to crystallise. 1 more of this film's cells was dropped for beginning to crystallise. r²SCAN relaxed the cells to zero pressure, though a cube keeps a shear stress of about 1 GPa, and aged them: it put a vacancy (neutral, and +2) or a proton at each O, or a hydride beside each metal atom, relaxed, undid that and relaxed again, and kept any form that was over 0.04 eV lower with no O–O or metal–metal bond. A wider search can still find lower ones. A sputtered or ALD film isn't made so, and its structure may differ.", "known_errors": "At 34 sites r²SCAN's search was repeated with twice the effort and another seed. Of their 50 lowest barriers, 37 stayed within 0.05 eV. The rest moved by a median of 24%, and three several-fold, mostly as the defect began in another form. At the full cutoff and with opposite finite differences, 12 hops' r²SCAN prefactors moved by 0.08 of a decade (root mean square; 20%), but the harmonic approximation itself wasn't tested. Converged again in cells eight times as large, in r²SCAN at the lower cutoff, 61 barriers moved by 0.10 eV (root mean square; 12% of their mean), and most where the defect rearranges the film widely. Nine more had saddles whose filled level lay over r²SCAN's conduction edge or within 0.3 eV of it, and at least four of those ionised. Even with their electrons kept at the defect, the nine fell by 25% on average (17% in HSE06 at those structures), and two by over 75%. At the same structures, 31 r²SCAN barriers differed in VASP by 0.05 eV (root mean square; 6%). Against the RPA at the same structures, 36 barriers of defects with H were on average 12% lower in r²SCAN, and 7 to 8% in HSE06 and DD-PBE0, while HISS's scattered by 12%. For 24 of bare vacancies, the root mean square difference was 5% in HSE06 and DD-PBE0, 10% in r²SCAN and 14% in HISS.", "lab_check": "We found no measured barrier or rate that is known to be this defect's, so these values are unchecked. Models of films' anneals and transistors' drift that were built on like calculations have missed their tests against measurements.", "cell": {"atoms": "Ga12 Zn60 O78", "side_Å": 12.41, "film's_density_g/cm³": 5.27}, "site": "cell 3, site 84 (Ga2Zn), an O that was chosen at random, apart from its cell's others", "charges": [{"charge": "+1", "start": {"vacant_O_site_in_the_perfect_film": {"its_metals_(and_how_many_O_each_has)": "Ga at 1.82 Å (4 O), Ga at 1.84 Å (4 O), Zn at 1.98 Å (4 O)", "Bader_charge_e": -1.34, "electron's_potential_energy_over_the_mean_at_O_eV": -0.28}, "hydrogen_is": "H on metal", "hydrogen": [{"nearest_O_Å": 2.743, "its_metals": "Ga at 1.62 Å (3 O), Zn at 1.89 Å (3 O)", "Bader_charge_e": -0.45}]}, "search": "36 relaxations at neighbouring places, 25 NEBs and 33 saddles", "hops": [{"hop": "H moves among the metals", "saddles_on_the_way": 2, "H_moves_Å": [2.42], "film's_change": {"furthest_move": "Ga by 1.15 Å", "move_over_0.5_Å": "1 Ga, 1 Zn and 1 O", "bonds_broken": "1 Zn–O", "bonds_made": "1 Ga–O"}, "saddle": {"its_unstable_mode_moves_most": "H", "hydrogen": [{"nearest_O_Å": 2.551, "its_metals": "Zn at 1.76 Å (3 O), Zn at 2.08 Å (4 O)", "Bader_charge_e": -0.46}], "atoms_within_3.5_Å_of_the_moving_H_xyz": "H 0.00 0.00 0.00; Zn 1.51 -0.16 0.90; Zn 0.92 1.37 -1.26; Zn -2.28 0.45 0.22; O 1.78 1.76 0.50; O 1.18 -0.58 -2.42; O -1.92 -0.06 2.12; O -2.58 -1.50 0.00; O 0.99 -0.48 2.85; O -0.52 1.77 -2.58; Ga -2.11 -1.89 1.72; Zn -0.66 -0.04 -3.30; Ga 0.92 -2.41 -2.30; O -0.90 -2.55 -2.18; O 3.15 -1.32 0.69", "imaginary_wavenumber_cm⁻¹": 90}, "end": {"hydrogen_is": "H on metal", "hydrogen": [{"nearest_O_Å": 2.652, "its_metals": "Zn at 1.62 Å (3 O), Zn at 1.78 Å (4 O)", "Bader_charge_e": -0.43}]}, "end_over_the_start_eV": {"r²SCAN": 0.37, "HSE06": 0.43, "DD-PBE0": 0.44, "HISS": 0.5, "HSE06, relaxed": 0.43}, "barrier_eV": {"r²SCAN": 0.8, "HSE06": 0.81, "DD-PBE0": 0.84, "HISS": 0.95, "HSE06, relaxed": 0.82}, "barrier's_range_across_methods": {"eV": 0.15, "percent_of_their_mean": 18}, "zero-point_change_eV": -0.09, "other_saddles_that_slow_it": [{"over_r²SCAN's_highest_eV": {"r²SCAN": -0.09, "HSE06": -0.05, "DD-PBE0": -0.06, "HISS": -0.08}, "imaginary_wavenumber_cm⁻¹": 105, "zero-point_change_eV": -0.04, "prefactor_THz": {"100 °C": 13.0, "250 °C": 9.9, "400 °C": 8.8}}], "rates": {"100 °C": {"prefactor_THz": 64.0, "log10_of_the_rate_per_second": {"r²SCAN": 2.9, "HSE06": 2.5, "DD-PBE0": 2.3, "HISS": 0.9, "HSE06, relaxed": 2.5}, "range_in_decades": 2.1, "H's_rate_over_D's": 1.5}, "250 °C": {"prefactor_THz": 38.0, "log10_of_the_rate_per_second": {"r²SCAN": 5.7, "HSE06": 5.4, "DD-PBE0": 5.2, "HISS": 4.3, "HSE06, relaxed": 5.4}, "range_in_decades": 1.5, "H's_rate_over_D's": 1.3}, "400 °C": {"prefactor_THz": 30.0, "log10_of_the_rate_per_second": {"r²SCAN": 7.3, "HSE06": 7.0, "DD-PBE0": 6.9, "HISS": 6.1, "HSE06, relaxed": 7.0}, "range_in_decades": 1.2, "H's_rate_over_D's": 1.2}}, "notes": ["Its rates, and H's over D's (in r²SCAN), count the other saddle given too, while the barrier and the prefactor beside them are those of r²SCAN's highest alone. A height over it is from single points at both saddles, as the search left them, with spin tested only at a narrow gap. Relaxed HSE06 takes HSE06's."]}, {"hop": "from H on metal to a hydroxyl", "saddles_on_the_way": 1, "H_moves_Å": [2.57], "film's_change": {"furthest_move": "Zn by 0.98 Å", "move_over_0.5_Å": "1 Zn and 1 O", "bonds_broken": "1 Zn–O"}, "saddle": {"its_unstable_mode_moves_most": "H", "hydrogen": [{"nearest_O_Å": 1.529, "its_metals": "Zn at 1.69 Å (2 O), Ga at 1.88 Å (3 O)", "Bader_charge_e": -0.11}], "atoms_within_3.5_Å_of_the_moving_H_xyz": "H 0.00 0.00 0.00; O 1.45 -0.32 0.37; Zn -0.82 1.25 0.78; Ga -1.17 -0.42 -1.41; Zn 0.70 -2.11 0.44; O 0.02 -1.87 -1.46; O -0.85 1.08 -2.50; O -1.11 0.79 2.63; Zn 2.88 0.74 -0.44; Zn 1.98 -0.35 2.29; O 0.45 -1.56 2.58; O -0.51 3.04 0.21; Zn 1.92 -1.56 -2.12; O 2.49 0.27 -2.35", "imaginary_wavenumber_cm⁻¹": 1089}, "end": {"hydrogen_is": "a hydroxyl", "hydrogen": [{"nearest_O_Å": 0.971, "next_O_Å": 2.74, "between_those_O_Å": 2.82, "nearest_O's_metals": "Zn at 2.02 Å (4 O), Zn at 2.03 Å (4 O), Zn at 2.13 Å (4 O)", "Bader_charge_e": 0.53}], "trapped_electrons": {"of_the_highest_filled_level": "Zn with 2 O has 10% (and gains 0.55 e), Ga with 3 O has 10% (and gains 0.67 e)", "closest_of_those_metals": "Zn–Ga at 2.48 Å, against 3.18 in the perfect film"}}, "end_over_the_start_eV": {"r²SCAN": 0.34, "HSE06": 0.27, "DD-PBE0": 0.29, "HISS": 0.38, "HSE06, relaxed": 0.27}, "barrier_eV": {"r²SCAN": 1.71, "HSE06": 1.79, "DD-PBE0": 1.84, "HISS": 1.98, "HSE06, relaxed": 1.78}, "barrier's_range_across_methods": {"eV": 0.28, "percent_of_their_mean": 15}, "zero-point_change_eV": -0.05, "rates": {"100 °C": {"prefactor_THz": 200.0, "log10_of_the_rate_per_second": {"r²SCAN": -8.7, "HSE06": -9.8, "DD-PBE0": -10.5, "HISS": -12.5, "HSE06, relaxed": -9.8}, "range_in_decades": 3.7, "H's_rate_over_D's": 2.8}, "250 °C": {"prefactor_THz": 100.0, "log10_of_the_rate_per_second": {"r²SCAN": -2.4, "HSE06": -3.2, "DD-PBE0": -3.7, "HISS": -5.1, "HSE06, relaxed": -3.2}, "range_in_decades": 2.7, "H's_rate_over_D's": 1.9}, "400 °C": {"prefactor_THz": 77.0, "log10_of_the_rate_per_second": {"r²SCAN": 1.1, "HSE06": 0.5, "DD-PBE0": 0.1, "HISS": -1.0, "HSE06, relaxed": 0.5}, "range_in_decades": 2.1, "H's_rate_over_D's": 1.7}}}, {"hop": "from H on metal to a hydroxyl", "saddles_on_the_way": 1, "H_moves_Å": [3.04], "film's_change": {"furthest_move": "Zn by 1.41 Å", "move_over_0.5_Å": "2 Zn", "bonds_broken": "1 Zn–O", "bonds_made": "2 Zn–O"}, "saddle": {"its_unstable_mode_moves_most": "H", "hydrogen": [{"nearest_O_Å": 1.484, "its_metals": "Zn at 1.99 Å (3 O), Ga at 2.02 Å (3 O)", "Bader_charge_e": 0.01}], "atoms_within_3.5_Å_of_the_moving_H_xyz": "H 0.00 0.00 0.00; O -1.02 0.51 0.95; Zn 1.89 0.46 0.43; Ga 0.84 -0.93 -1.59; Ga -1.75 -1.16 1.03; O 1.34 0.10 2.33; O -0.50 -2.28 1.77; Zn -0.40 0.93 2.77; O -2.67 -1.15 -0.59; O 1.90 2.33 -0.16; O 1.38 0.43 -2.78; O -0.58 -1.51 -2.69; Zn 1.17 2.29 -1.98", "imaginary_wavenumber_cm⁻¹": 1317}, "end": {"hydrogen_is": "a hydroxyl", "hydrogen": [{"nearest_O_Å": 0.967, "next_O_Å": 2.92, "between_those_O_Å": 2.85, "nearest_O's_metals": "Ga at 1.90 Å (4 O), Zn at 2.15 Å (5 O), Zn at 2.16 Å (5 O)", "Bader_charge_e": 0.61}], "trapped_electrons": {"of_the_highest_filled_level": "Ga with 3 O has 24% (and gains 0.80 e), Zn with 3 O has 16% (and gains 0.37 e)", "closest_of_those_metals": "Ga–Zn at 2.46 Å, against 3.18 in the perfect film"}}, "end_over_the_start_eV": {"r²SCAN": 0.35, "HSE06": 0.4, "DD-PBE0": 0.43, "HISS": 0.58, "HSE06, relaxed": 0.4}, "barrier_eV": {"r²SCAN": 1.86, "HSE06": 2.01, "DD-PBE0": 2.1, "HISS": 2.4, "HSE06, relaxed": 2.01}, "barrier's_range_across_methods": {"eV": 0.54, "percent_of_their_mean": 26}, "zero-point_change_eV": -0.13, "rates": {"100 °C": {"prefactor_THz": 3300.0, "log10_of_the_rate_per_second": {"r²SCAN": -9.6, "HSE06": -11.6, "DD-PBE0": -12.9, "HISS": -16.8, "HSE06, relaxed": -11.6}, "range_in_decades": 7.3, "H's_rate_over_D's": 4.8}, "250 °C": {"prefactor_THz": 720.0, "log10_of_the_rate_per_second": {"r²SCAN": -3.0, "HSE06": -4.5, "DD-PBE0": -5.4, "HISS": -8.2, "HSE06, relaxed": -4.5}, "range_in_decades": 5.2, "H's_rate_over_D's": 2.4}, "400 °C": {"prefactor_THz": 410.0, "log10_of_the_rate_per_second": {"r²SCAN": 0.7, "HSE06": -0.4, "DD-PBE0": -1.1, "HISS": -3.3, "HSE06, relaxed": -0.4}, "range_in_decades": 4.0, "H's_rate_over_D's": 1.9}}}]}], "note_on_the_runs": "A run of rough relaxations has up to four, with the time of all and the steps of the longest.", "run_times": ["rough r²SCAN relaxations of a search, in our DFT code, 9 runs (150 atoms): 345 to 1,119 s each on 4 vCPUs (AMD EPYC, Intel Xeon).", "rough r²SCAN bands, with their saddles and descents, in our DFT code, 17 runs (150 atoms): 271 to 1,845 s each on 8 vCPUs (AMD EPYC, Intel Xeon).", "rough r²SCAN bands, with their saddles and descents, in our DFT code, 8 runs (150 atoms): 485 to 3,008 s each on 4 vCPUs (AMD EPYC, Intel Xeon).", "r²SCAN saddle search and single point, in our DFT code, 3 runs (150 atoms): 151 to 616 s each on 8 vCPUs (AMD EPYC, Intel Xeon).", "single points in HSE06, DD-PBE0, HISS, with the search for lower states, in our DFT code, 5 runs (150 atoms): 39 to 63 s each on one H100.", "HSE06 saddle search and single point, in our DFT code, 3 runs (150 atoms): 23 to 36 s each on one H100.", "r²SCAN relaxation and single point, in our DFT code, 3 runs (150 atoms): 136 to 177 s each on 8 vCPUs (AMD EPYC).", "HSE06 relaxation and single point, in our DFT code, 3 runs (150 atoms): 27 to 30 s each on one H100.", "the whole cell's rough r²SCAN force constants, by finite differences, in our DFT code, 5 runs (150 atoms): 144 to 200 s each on one H100.", "single points in HSE06, DD-PBE0, HISS, with the search for lower states, in our DFT code (150 atoms): 529 s on 16 vCPUs (AMD EPYC).", "single points in r²SCAN, HSE06, DD-PBE0, HISS, with the search for lower states, in our DFT code, 2 runs (150 atoms): 39 to 42 s each on one H100."]}